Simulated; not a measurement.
{"material": "amorphous Si₄₇Al₄₆Ti₇ oxynitride with 11% N", "family": "silicate, aluminate and oxynitride glasses", "design": {"Al": 46, "Mg": 0, "Sr": 0, "La": 0, "Y": 0, "Sc": 0, "Ta": 0, "Ti": 7, "nitrogen": 11}, "nominal_atomic_percent": {"Si": 17.55, "Al": 17.18, "Ti": 2.61, "O": 55.76, "N": 6.89}, "method": "One small cell of this glass, which a learned potential quenched from the melt. r²SCAN in the DFT code relaxed the atoms without spin, in a cell whose volume the potential had set, and HSE06 was run on the result. A gap lies between a cell's highest filled and lowest empty levels at Γ, so tail and defect states count. The formation energy is from the elements' crystals and O₂ and N₂ molecules, with no correction. The quench is many orders of magnitude faster than any real melt's, and the glass has no hydrogen or pores, so a deposited film may be denser or lighter. This composition may crystallise, unmix or lose nitrogen when it is really melted.", "check_against_measurements": "None of these values has been checked against measurements.", "atoms_in_the_cell": {"Al": 14, "N": 6, "O": 44, "Si": 14, "Ti": 2}, "shows_crystalline_order": false, "formation_energy_ev_per_atom": -2.747, "r2scan_gap_ev": 1.774, "hse06_gap_ev": 2.938, "relaxation": {"converged": true, "steps": 21, "energy_change_ev": -0.253, "largest_force_left_ev_per_angstrom": 0.031}, "structure_from_the_learned_potential": {"cubic_cell_side_angstrom": 10.109, "positions_angstrom": {"Al": [[7.171, 1.424, 9.482], [5.679, 8.703, 4.67], [0.365, 6.914, 2.324], [3.109, 8.777, 7.885], [1.992, 1.514, 2.533], [2.223, 8.348, 0.404], [6.78, 0.049, 1.721], [0.304, 3.929, 3.773], [5.257, 7.868, 1.843], [1.384, 4.452, 6.733], [3.455, 0.307, 5.249], [9.535, 6.382, 5.764], [3.564, 3.85, 9.41], [9.547, 3.178, 8.911]], "N": [[0.36, 1.594, 1.774], [9.016, 2.787, 3.664], [7.667, 3.207, 9.263], [8.306, 0.646, 0.803], [3.496, 8.409, 1.729], [6.671, 4.387, 3.828]], "O": [[6.174, 7.062, 4.779], [9.046, 7.607, 9.393], [2.914, 4.461, 5.699], [5.202, 10.092, 5.865], [1.851, 2.969, 3.694], [4.147, 4.034, 3.289], [8.94, 10.03, 3.335], [5.707, 0.773, 0.367], [7.288, 5.837, 10.052], [7.475, 9.608, 5.48], [1.34, 6.683, 0.805], [7.063, 1.633, 2.816], [2.353, 0.176, 3.677], [2.698, 4.333, 0.73], [5.952, 9.157, 2.959], [4.015, 7.343, 7.356], [6.937, 0.784, 7.835], [1.421, 7.796, 3.366], [6.712, 8.264, 0.759], [0.016, 1.394, 9.099], [5.877, 3.92, 1.172], [3.763, 2.017, 5.092], [3.266, 1.273, 1.383], [5.12, 4.705, 8.949], [3.813, 8.64, 4.536], [0.439, 3.042, 7.344], [0.435, 4.989, 5.209], [2.43, 10.066, 6.764], [8.826, 7.117, 1.854], [10.104, 9.241, 7.727], [0.218, 4.398, 9.888], [9.903, 0.543, 5.661], [3.875, 2.171, 9.135], [3.535, 9.637, 9.394], [8.029, 5.606, 5.875], [5.506, 5.003, 6.202], [9.454, 7.962, 5.031], [2.661, 4.698, 8.085], [0.269, 6.491, 7.321], [0.79, 9.37, 0.535], [6.911, 2.108, 5.454], [0.594, 5.06, 2.398], [5.324, 6.211, 2.253], [1.815, 7.905, 8.774]], "Si": [[6.639, 0.726, 6.27], [5.49, 4.665, 2.592], [6.575, 4.391, 9.84], [1.255, 5.005, 0.826], [10.011, 0.6, 0.474], [4.061, 0.928, 0.041], [3.277, 3.41, 4.493], [7.981, 7.212, 0.476], [7.359, 2.81, 4.021], [0.194, 7.749, 8.372], [9.029, 9.49, 4.862], [2.766, 8.684, 3.233], [8.932, 1.43, 2.562], [6.626, 5.571, 5.136]], "Ti": [[4.188, 5.55, 7.254], [0.647, 0.744, 7.224]]}}, "structure_relaxed_by_dft": {"cubic_cell_side_angstrom": 10.109, "positions_angstrom": {"Al": [[7.156, 1.361, 9.375], [5.682, 8.732, 4.587], [0.323, 6.941, 2.3], [3.147, 8.742, 7.887], [1.927, 1.53, 2.491], [2.207, 8.38, 0.403], [6.821, 9.973, 1.471], [0.381, 4.016, 3.843], [5.21, 7.824, 1.827], [1.411, 4.548, 6.787], [3.404, 0.269, 5.218], [9.554, 6.392, 5.817], [3.547, 3.882, 9.432], [9.543, 3.216, 8.89]], "N": [[0.225, 1.617, 1.763], [9.134, 2.844, 3.984], [7.667, 3.15, 9.259], [8.232, 0.366, 0.441], [3.468, 8.388, 1.723], [6.735, 4.447, 3.781]], "O": [[6.214, 7.108, 4.732], [9.06, 7.502, 9.395], [2.944, 4.45, 5.714], [5.159, 10.076, 5.785], [1.872, 2.999, 3.659], [4.211, 3.957, 3.323], [9.129, 10.072, 3.464], [5.662, 0.776, 0.322], [7.315, 5.758, 10.103], [7.43, 9.651, 5.409], [1.298, 6.697, 0.799], [7.368, 1.728, 2.764], [2.295, 0.18, 3.649], [2.663, 4.341, 0.746], [5.982, 9.167, 2.863], [4.075, 7.327, 7.35], [6.836, 0.808, 7.733], [1.361, 7.825, 3.348], [6.639, 8.168, 0.686], [0.075, 1.424, 9.096], [5.852, 3.869, 1.163], [3.699, 1.983, 5.13], [3.192, 1.282, 1.346], [5.133, 4.705, 8.957], [3.795, 8.635, 4.474], [0.424, 3.202, 7.373], [0.528, 5.115, 5.22], [2.431, 9.995, 6.769], [8.778, 7.16, 1.861], [0.024, 9.165, 7.81], [0.171, 4.415, 9.927], [9.824, 0.578, 5.842], [3.847, 2.204, 9.121], [3.495, 9.657, 9.378], [8.053, 5.599, 5.877], [5.548, 5.038, 6.171], [9.458, 8.008, 5.19], [2.701, 4.776, 8.106], [0.31, 6.425, 7.368], [0.805, 9.42, 0.547], [6.79, 2.14, 5.367], [0.553, 5.093, 2.415], [5.261, 6.171, 2.238], [1.86, 7.844, 8.793]], "Si": [[6.562, 0.758, 6.182], [5.497, 4.637, 2.575], [6.596, 4.328, 9.849], [1.222, 5.025, 0.841], [9.899, 0.573, 0.451], [4.023, 0.956, 0.018], [3.286, 3.387, 4.511], [7.963, 7.159, 0.468], [7.433, 2.893, 4.05], [0.236, 7.659, 8.438], [9.022, 9.515, 4.974], [2.718, 8.686, 3.202], [9.07, 1.524, 2.887], [6.663, 5.616, 5.105]], "Ti": [[4.266, 5.538, 7.276], [0.654, 0.643, 7.342]]}}, "run_times": ["a learned potential's quench at 7 K/ps in LAMMPS, 4 melts to a run, 4 runs (399 atoms): 3,558 to 4,199 s each on 4 vCPUs (AMD EPYC).", "a learned potential's quench of 6 small cells in LAMMPS (80 atoms): 260 s on 4 vCPUs (AMD EPYC).", "r²SCAN relaxation, 6 runs (78 to 80 atoms): 36 to 132 s each on 16 vCPUs (Intel Xeon).", "r²SCAN single point, 6 runs (78 to 80 atoms): 8 to 12 s each on 16 vCPUs (Intel Xeon).", "HSE06 single point, 6 runs (78 to 80 atoms): 23 to 40 s each on 16 vCPUs (Intel Xeon)."]}